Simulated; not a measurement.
{"film": "amorphous In–Ga–Sn–Zn oxide (In:Ga:Sn:Zn = 2:1:1:2)", "defect": "an oxygen vacancy", "series": "Oxygen vacancies in amorphous In–Ga–Sn–Zn oxide (In:Ga:Sn:Zn = 2:1:1:2), from site to site", "method": "Plane-wave PAW DFT in our DFT code, at the one k-point (¼, ¼, ¼) and at the film's own fixed lattice. r²SCAN found the structures, with the middle of a smooth cutoff at 330 eV in the searches and then at 540 eV. HSE06, DD-PBE0 and HISS are single points at those structures, at 510 eV. DD-PBE0 has 1/ε∞ = 0.259 of exact exchange, by the film's calculated ε∞, and HISS is a double range-separated hybrid. An even number of electrons was relaxed without spin, and then tested for a lower magnetic state in r²SCAN, but in the hybrids only at saddles with a narrow gap. \"HSE06, relaxed\" is no single point, but has each structure converged again in HSE06. At each charge DFT relaxed starting structures about the site, and for a full shell that stayed there a learned potential proposed more. The lowest form at the site was taken, which needn't be the lowest in the cell. Where hops were searched, it then settled, step by step, into any lower minimum that it reaches with its electrons kept, either over less than 0.2 eV or, if that minimum is no hop away, by a way no higher than its lowest hop. Values are for the settled form unless they say otherwise. A vacancy lies at that O site of the perfect film which is left over when all O are matched to those by the least movement, so it can move while trapped electrons stay on some of the same metals. An ionised one often settles at another site, and its main level then includes that move. Annealing, which wasn't done, would let an ionised one find lower sites and the glass close up further about it, and so raise its levels. Where no other start held two electrons, some moved metals or an O by 1 to 3 Å to make room for them, and how fast such a form arises is unknown. A hop moves an O or H by over 1.5 Å to another site, or changes what an H is bonded to. It keeps any trapped electrons at every minimum and saddle on its way, and in r²SCAN has a barrier back of at least 0.15 eV. Its barrier is r²SCAN's highest saddle over the start, with no zero-point energy or correction for images. Where it has several, those within 0.1 eV of that one were tested too, and some lower ones, as where its prefactor is large. Its rate adds the waiting time over any of them that lengthens the wait by a quarter or more in some method. An untested one may still be the slowest. A rate is along that one way, and counts no time in any minimum but the start. A hop's end may fall further. A single hop may be undone, so these aren't the activation energies of diffusion. Climbing-image nudged elastic bands (NEBs) ran towards the likeliest neighbouring minima. A saddle was sought at each hump, and any that converged was relaxed down both sides, until saddles, or NEBs with no hump, joined the two ends, or a few rounds had run. The lowest hops found are given, with each sort of end in turn. Rates are from harmonic transition-state theory with quantum modes and no thermal expansion, times Skodje and Truhlar's tunnelling factor for a parabolic barrier. A prefactor is one saddle's rate divided by exp(−barrier/kT), so it includes the zero-point energy, which the barrier leaves out. Every method's rate has r²SCAN's prefactor, in which any other mode within 15 cm⁻¹ of zero counts as 15. The modes are the whole cell's, at the lower cutoff. Structures and charges are r²SCAN's. A metal counts as bonded to O and to H within 2.65 and 2.45 Å for In, 2.35 and 2.2 Å for Ga, 2.6 and 2.35 Å for Sn and 2.5 and 2.25 Å for Zn. A bond to O is broken or made if it passes that by 0.15 Å on both sides. Coordinates are in Å from the O, the vacant site, the H or the middle of two H.", "film's_making": "The film is modelled by 6 cubic and periodic cells of 145 atoms, with no surface and no hydrogen of their own. They're fully oxidised (In at +3, Ga at +3, Sn at +4, Zn at +2), so no cation dopes them, and they have no carriers. A learned potential cooled each from a melt, at 30 K/ps from 1,900 to 700 K, at no pressure. Its cations began mixed at random, and cells so small can't show whether they would separate. 1 more of this film's cells was dropped for beginning to crystallise. r²SCAN relaxed the cells to zero pressure, though a cube keeps a shear stress, mostly of 1 to 2 GPa, and aged them: it put a vacancy (neutral, and +2) or a proton at each O, or a hydride beside each metal atom, relaxed, undid that and relaxed again, and kept forms that were over 0.04 eV lower with no O–O or metal–metal bond. A wider search can still find lower ones. A sputtered or ALD film isn't made so, and its structure may differ.", "known_errors": "A random sample of defects was repeated, across some tens of amorphous oxides of In or Sn with various other cations. At the same structures, 55 r²SCAN barriers differed in VASP by 0.04 eV (root mean square; 5% of their mean). Against the RPA at the same structures, 227 barriers differed by 14% of their mean in r²SCAN, 8% in HSE06, 7% in DD-PBE0 and 18% in HISS (root mean squares). On average r²SCAN's were 7% lower, and HISS's 7% higher. The following tests are of the same methods in amorphous In–Ga–Zn oxides, and not in this film. At 34 sites r²SCAN's search was repeated with twice the effort and another seed. Of their 50 lowest barriers, 37 stayed within 0.05 eV. The rest moved by a median of 24%, and three several-fold, mostly as the defect began in another form. At the full cutoff and with opposite finite differences, 12 hops' r²SCAN prefactors moved by 0.08 of a decade (root mean square; 20%), but the harmonic approximation itself wasn't tested. Converged again in cells eight times as large, in r²SCAN at the lower cutoff, 61 barriers moved by 0.10 eV (root mean square; 12% of their mean), and most where the defect rearranges the film widely. Nine more had saddles whose filled level lay over r²SCAN's conduction edge or within 0.3 eV of it, and at least four of those ionised. Even with their electrons kept at the defect, the nine fell by 25% on average (17% in HSE06 at those structures), and two by over 75%. ", "lab_check": "Nothing that this method gives for defects in this film has been checked against measurements. Against six measured amorphous oxides with Sn or Mg, HSE06's gaps were on average 31% too narrow, and HISS's and DD-PBE0's 12 and 15% off (root mean squares). What follows is of the same method in oxides of In, Ga and Zn alone. We found no measured barrier or rate that is known to be this defect's, so these values are unchecked. Models of films' anneals and transistors' drift that were built on like calculations have missed their tests against measurements.", "cell": {"atoms": "In20 Ga10 Sn10 Zn20 O85", "side_Å": 12.21, "film's_density_g/cm³": 6.36}, "site": "cell 6, site 74 (In2SnZn), an O that was chosen at random, apart from its cell's others", "charges": [{"charge": "+2", "start": {"vacant_O_site_in_the_perfect_film,_which_isn't_the_chosen_one": {"its_metals_(and_how_many_O_each_has)": "Zn at 1.95 Å (4 O), In at 2.11 Å (5 O), In at 2.14 Å (5 O), In at 2.45 Å (6 O)", "Bader_charge_e": -1.29, "electron's_potential_energy_over_the_mean_at_O_eV": 0.12}}, "search": "20 relaxations at neighbouring places, 29 NEBs and 29 saddles", "hops": [{"hop": "the vacancy moves", "saddles_on_the_way": 1, "film's_change": {"furthest_move": "O by 1.61 Å", "move_over_0.5_Å": "5 O and 1 Sn", "bonds_broken": "3 In–O, 2 Sn–O and 2 Zn–O", "bonds_made": "2 In–O, 1 Sn–O and 1 Zn–O"}, "saddle": {"its_unstable_mode_moves_most": "Sn", "moving_O's_metals": "Zn at 2.07 Å (4 O), Zn at 2.08 Å (5 O), Sn at 2.10 Å (5 O), Sn at 2.52 Å (6 O)", "atoms_within_3.5_Å_of_the_moving_O_xyz": "O 0.00 0.00 0.00; Zn 0.78 -1.44 1.27; Zn -0.03 2.00 0.57; Sn 1.38 -0.67 -1.43; Sn -2.51 0.18 0.07; O 1.42 -2.42 -0.42; O -2.04 0.30 2.03; O -2.02 2.16 -0.16; O 1.66 2.49 -0.48; O 0.01 -1.15 -2.82; O -0.72 -2.62 1.75; O 3.22 -0.08 -0.54; O 0.18 2.18 2.53", "imaginary_wavenumber_cm⁻¹": 76}, "end": {"metals_about_the_emptied_site": "In2SnZn"}, "end_over_the_start_eV": {"r²SCAN": 0.35, "HSE06": 0.28, "DD-PBE0": 0.27, "HISS": 0.14, "HSE06, relaxed": 0.28}, "barrier_eV": {"r²SCAN": 0.51, "HSE06": 0.47, "DD-PBE0": 0.47, "HISS": 0.43, "HSE06, relaxed": 0.48}, "barrier's_range_across_methods": {"eV": 0.08, "percent_of_their_mean": 17}, "zero-point_change_eV": 0.03, "rates": {"100 °C": {"prefactor_THz": 2.0, "log10_of_the_rate_per_second": {"r²SCAN": 5.4, "HSE06": 5.9, "DD-PBE0": 5.9, "HISS": 6.5, "HSE06, relaxed": 5.8}, "range_in_decades": 1.1}, "250 °C": {"prefactor_THz": 2.4, "log10_of_the_rate_per_second": {"r²SCAN": 7.5, "HSE06": 7.8, "DD-PBE0": 7.8, "HISS": 8.2, "HSE06, relaxed": 7.8}, "range_in_decades": 0.8}, "400 °C": {"prefactor_THz": 2.6, "log10_of_the_rate_per_second": {"r²SCAN": 8.6, "HSE06": 8.9, "DD-PBE0": 8.9, "HISS": 9.2, "HSE06, relaxed": 8.8}, "range_in_decades": 0.6}}}, {"hop": "the vacancy moves", "saddles_on_the_way": 1, "film's_change": {"furthest_move": "O by 2.07 Å", "move_over_0.5_Å": "4 O", "bonds_broken": "2 In–O, 1 Ga–O, 1 Sn–O and 1 Zn–O", "bonds_made": "2 In–O and 2 Zn–O"}, "saddle": {"its_unstable_mode_moves_most": "O", "moving_O's_metals": "In at 2.15 Å (6 O), In at 2.26 Å (6 O), In at 2.31 Å (5 O)", "atoms_within_3.5_Å_of_the_moving_O_xyz": "O 0.00 0.00 0.00; In -1.39 -1.10 -1.21; In 1.95 0.07 1.13; In -1.56 0.00 1.70; O 1.87 1.85 -0.07; O 0.29 0.77 2.58; Sn 0.95 1.88 -1.81; In 0.23 2.49 1.26; O -2.22 -1.70 0.65; O -2.63 0.78 -0.90; O 0.20 -2.64 -1.16; Ga 1.90 -2.09 -1.40; O -0.45 3.06 -0.88; O 3.03 -1.04 -0.29; O -1.86 2.10 1.58; Zn 0.56 -2.60 2.15", "imaginary_wavenumber_cm⁻¹": 86}, "end": {"metals_about_the_emptied_site": "InGaSn"}, "end_over_the_start_eV": {"r²SCAN": 0.42, "HSE06": 0.35, "DD-PBE0": 0.34, "HISS": 0.25}, "barrier_eV": {"r²SCAN": 0.94, "HSE06": 0.98, "DD-PBE0": 0.98, "HISS": 1.01, "HSE06, relaxed": 1.0}, "barrier's_range_across_methods": {"eV": 0.06, "percent_of_their_mean": 6}, "zero-point_change_eV": -0.01, "rates": {"100 °C": {"prefactor_THz": 23.0, "log10_of_the_rate_per_second": {"r²SCAN": 0.6, "HSE06": 0.1, "DD-PBE0": 0.2, "HISS": -0.2, "HSE06, relaxed": -0.1}, "range_in_decades": 0.9}, "250 °C": {"prefactor_THz": 25.0, "log10_of_the_rate_per_second": {"r²SCAN": 4.3, "HSE06": 4.0, "DD-PBE0": 4.0, "HISS": 3.7, "HSE06, relaxed": 3.8}, "range_in_decades": 0.6}, "400 °C": {"prefactor_THz": 26.0, "log10_of_the_rate_per_second": {"r²SCAN": 6.3, "HSE06": 6.1, "DD-PBE0": 6.1, "HISS": 5.9, "HSE06, relaxed": 6.0}, "range_in_decades": 0.5}}, "notes": ["At the end, relaxing in HSE06 led to another structure, with a move of 0.8 Å, so that has no value."]}, {"hop": "the vacancy moves", "saddles_on_the_way": 2, "at_the_highest": "a rearrangement on the way", "film's_change": {"furthest_move": "O by 1.82 Å", "move_over_0.5_Å": "7 O", "bonds_broken": "4 In–O, 3 Sn–O and 1 Zn–O", "bonds_made": "3 In–O, 2 Sn–O and 1 Zn–O"}, "saddle": {"its_unstable_mode_moves_most": "O", "moving_O's_metals": "Sn at 2.00 Å (6 O), In at 2.02 Å (5 O)", "atoms_within_3.5_Å_of_the_moving_O_xyz": "O 0.00 0.00 0.00; Sn -0.70 -0.66 1.76; In 0.14 -0.53 -1.94; Sn 2.54 -0.50 0.39; O 1.43 -1.06 1.94; O 2.24 0.50 -1.38; O 0.06 2.70 -0.56; O -1.56 -2.30 0.85; O -1.99 -1.13 -1.95; O -0.47 1.07 2.77; In -1.62 2.00 -1.64; O 2.52 1.46 1.29; O -0.18 1.24 -2.96; Sn 2.05 2.42 -0.66; Zn -1.53 -2.78 -1.01", "imaginary_wavenumber_cm⁻¹": 129}, "end": {"metals_about_the_emptied_site": "InSn2"}, "end_over_the_start_eV": {"r²SCAN": 0.28, "HSE06": 0.04, "DD-PBE0": 0.03, "HISS": -0.21, "HSE06, relaxed": 0.06}, "barrier_eV": {"r²SCAN": 0.95, "HSE06": 0.77, "DD-PBE0": 0.76, "HISS": 0.63, "HSE06, relaxed": 0.77}, "barrier's_range_across_methods": {"eV": 0.32, "percent_of_their_mean": 41}, "zero-point_change_eV": 0.05, "other_saddles_that_slow_it": [{"over_r²SCAN's_highest_eV": {"r²SCAN": -0.11, "HSE06": -0.13, "DD-PBE0": -0.13, "HISS": -0.17}, "imaginary_wavenumber_cm⁻¹": 80, "zero-point_change_eV": 0.07, "prefactor_THz": {"100 °C": 0.49, "250 °C": 0.72, "400 °C": 0.84}}], "rates": {"100 °C": {"prefactor_THz": 1.6, "log10_of_the_rate_per_second": {"r²SCAN": -0.7, "HSE06": 1.8, "DD-PBE0": 1.9, "HISS": 3.6, "HSE06, relaxed": 1.8}, "range_in_decades": 4.3}, "250 °C": {"prefactor_THz": 2.3, "log10_of_the_rate_per_second": {"r²SCAN": 3.1, "HSE06": 4.9, "DD-PBE0": 5.0, "HISS": 6.2, "HSE06, relaxed": 4.9}, "range_in_decades": 3.2}, "400 °C": {"prefactor_THz": 2.6, "log10_of_the_rate_per_second": {"r²SCAN": 5.1, "HSE06": 6.6, "DD-PBE0": 6.6, "HISS": 7.6, "HSE06, relaxed": 6.5}, "range_in_decades": 2.5}}, "notes": ["Its rates count the other saddle given too, while the barrier and the prefactor beside them are those of r²SCAN's highest alone. A height over it is from single points at both saddles, as the search left them, with spin tested only at a narrow gap. Relaxed HSE06 takes HSE06's."]}]}, {"charge": "0", "start": {"vacant_O_site_in_the_perfect_film": {"its_metals_(and_how_many_O_each_has)": "Sn at 2.02 Å (6 O), In at 2.12 Å (5 O), Zn at 2.20 Å (5 O), In at 2.33 Å (5 O)", "Bader_charge_e": -1.29, "electron's_potential_energy_over_the_mean_at_O_eV": 0.37}, "trapped_electrons": {"of_the_highest_filled_level": "In with 4 O has 20% (and gains 0.63 e), Sn with 5 O has 12% (and gains 0.47 e)", "closest_of_those_metals": "In–Sn at 2.80 Å, against 3.82 in the perfect film"}}, "search": "13 relaxations at neighbouring places, 14 NEBs and 15 saddles", "ionising": "It can give electrons to the conduction band. In r²SCAN the lowest such way found has its top 0.41 eV over the start. That is only an upper bound, and has no rate, since the band lies well over its true edge at this k-point.", "hops": "None with a converged saddle and its electrons trapped all the way was found within about 3.5 eV, which doesn't show that there is none.", "notes": ["The search went on past any minimum in which its electrons stayed on the same two metals, or in the same lone pair of a Sn, Sb or Ge, and counted that as its own site."]}], "note_on_the_runs": "A run of rough relaxations has up to four, with the time of all and the steps of the longest.", "run_times": ["rough r²SCAN relaxations of a search, in our DFT code, 11 runs (144 atoms): 83 to 1,488 s each on 4 vCPUs (AMD EPYC, Intel Xeon).", "rough r²SCAN bands, with their saddles and descents, in our DFT code, 43 runs (144 atoms): 161 to 3,340 s each on 4 vCPUs (AMD EPYC, Intel Xeon).", "r²SCAN saddle search and single point, in our DFT code, 4 runs (144 atoms): 149 to 381 s each on 8 vCPUs (AMD EPYC, Intel Xeon).", "single points in HSE06, DD-PBE0, HISS, with the search for lower states, in our DFT code, 6 runs (144 atoms): 35 to 44 s each on one H100.", "HSE06 saddle search and single point, in our DFT code, 3 runs (144 atoms): 26 to 31 s each on one H100.", "r²SCAN relaxation and single point, in our DFT code, 3 runs (144 atoms): 301 to 718 s each on 8 vCPUs (Intel Xeon).", "HSE06 relaxation and single point, in our DFT code, 3 runs (144 atoms): 28 to 32 s each on one H100.", "the whole cell's rough r²SCAN force constants, by finite differences, in our DFT code, 5 runs (144 atoms): 127 to 190 s each on one H100.", "single points in r²SCAN, HSE06, DD-PBE0, HISS, with the search for lower states, in our DFT code, 2 runs (144 atoms): 38 to 59 s each on one H100."]}